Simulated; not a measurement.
{"material": "Fm-3m HoS(100) on Pnma BaH₂(100)", "family": "metals on semiconductors and insulators", "design": {"substrate": "BaH2", "film": "HoS", "fit": 1}, "method": "One abrupt interface between two stoichiometric slabs in vacuum, at 0 K, with the film strained to the substrate. Indices are on the axes of each space group's standard setting. Each crystal was relaxed beforehand in r²SCAN+rVV10 in VASP. The learned potential PET-MAD ranked its faces and endings, and with D3 chose the arrangement, and but for magnetic metals and some other magnets set the film's thinning and inner displacements and each slab's far face, which DFT holds as they are. r²SCAN+rVV10 in our DFT code (PAW, 480 eV, dipole correction) relaxed up to 6 Å on each side of the interface, and the same atoms of each slab alone, for up to three pairs of endings. The values are those of the pair with the highest work of separation less the cost of its two cuts, which is the potential's less what the bare slabs gain in DFT. Band edges are those of the unstrained bulk crystals in HSE06, plus any spin–orbit shift, lined up by the atoms' potentials in each slab's middle, and followed to the interface along any field there. The spin–orbit shifts of BaH₂ are from r²SCAN in VASP.", "check_against_measurements": {"summary": "The barriers were compared with published measurements on 249 pairs, whatever face was measured and with a pair's two barriers related by its measured gap, and were 0.45 eV off for electrons and 0.53 for holes (root mean square), with the largest misses on wide gaps. Their differences between two substrates under one metal beat predicting none, though for electrons only narrowly without the gaps of over 5 eV, but those between two metals on one substrate didn't: they were 0.44 eV off against 0.38, though 70% of those measured at 0.2 eV or more had the right sign. The works were compared with those of 62 pairs, mostly from liquid drops on ceramics or glass and then raised by 28% (the median by which the solid metals' calculated surface energies exceed their liquids' measured surface tensions), and were 0.76 J/m² too high on average, most of all on nitrides, SiC and diamond, and their differences were worse than predicting none (1.04 against 0.54 J/m²). The dipole is unchecked. Where two metals' barriers were calculated to differ by 0.65 eV or more, the measured difference was typically a third of that, so a ranking of metals is the calculation's, and may not hold in real contacts. The 25 electron barriers that were calculated at 0.6 eV or less, with 1.5 eV or more for holes, were 0.5 eV too low on average. About a fifth of the library was added after this comparison: most of its magnets, ordered alloys and semimetals, every crystal of over 24 atoms, and those with Pr, Nd or a noble gas. Eleven electron barriers with those metals, seven of them Cr's, were then 0.77 eV off, or 0.43 without Cr on BN, which was 2.2 eV too low. Three more were stopped unfinished.", "properties": {"electron barrier": {"bar": "missed, with an error in a change of substrate of 0.63 eV, against a bar of 0.40 and 1.31 for predicting no change", "least_change_taken_as_resolved": "0.65 eV"}, "hole barrier": {"bar": "missed, with an error in a change of substrate of 0.80 eV, against a bar of 0.40 and 1.71 for predicting no change", "least_change_taken_as_resolved": "0.8 eV"}}, "failed": {"a barrier's change between two metals on one substrate": "an error of 0.44 eV, against a bar of 0.40 and 0.38 for predicting no change", "work of separation": "an error in a change of 1.04 J/m², against a bar of 0.45 and 0.54 for predicting no change"}}, "known_limit": "Against measurements of liquid metals on crystals with a gap, this method's works of separation did worse than predicting no change. They are those of ideal, clean faces, and can be many times the measured ones, above all on diamond, SiC and nitrides. Where our DFT code holds a lanthanide's 4f shell in the core, it uses pslibrary's PAW files with an added f projector. That projector was set by agreement with VASP, so a repeat in VASP isn't wholly independent.", "warnings": ["The 4f electrons of Ho are held in the core, as for a trivalent atom, by pslibrary's PAW files with an added f projector that was set by agreement with VASP.", "Nothing tests how far the two crystals would react in time, or whether this interface could be grown. Other faces, endings or oxygen contents can give very different values."], "caution": "Some of these results are doubtful; see the notes after them.", "substrate": {"formula": "BaH2", "space_group": "Pnma", "lattice_lengths_A": [6.746, 4.127, 7.827], "face": "(100)", "cells_in_the_ending": 1, "outer_planes_before_relaxing": "H, H at 0.8 Å, Ba₂ at 1.5 Å, H at 2.2 Å", "on_the_relaxed_bare_face": "each element's outermost atom lies at a depth of 0.0 Å for H and 0.9 Å for Ba", "hse06_gap_eV": 3.79, "r2scan_rvv10_gap_without_spin_orbit_coupling_eV": 3.29, "spin_orbit_coupling_included": true, "bare_ionisation_energy_eV": 5.54, "bare_electron_affinity_eV": 1.75}, "film": {"formula": "HoS", "space_group": "Fm-3m", "lattice_lengths_A": [5.457, 5.457, 5.457], "face": "(100)", "cells_in_the_ending": 1, "outer_planes_before_relaxing": "HoS, HoS at 2.7 Å", "on_the_relaxed_bare_face": "each element's outermost atom lies at a depth of 0.0 Å for S and 0.4 Å for Ho", "note": "The lattice lengths are the unstrained crystal's, and the bare levels the strained film's.", "bare_work_function_eV": 2.46}, "fit": "9 cells of HoS(100) on 4 of BaH₂(100), with [01-1] along [021], in 129.2 Å² and 234 atoms; the film is strained by +0.8% and −4.4% in the plane and +0.5% along its normal", "values": {"electron_barrier_eV": 0.58, "hole_barrier_eV": 3.22, "work_of_separation_J_per_m2": 0.9, "shortest_distance_across_A": 2.09, "interface_dipole_eV": 0.14}, "standard_errors": {}, "definitions": {"electron_barrier_eV": "The substrate's conduction edge less the Fermi level.", "hole_barrier_eV": "The Fermi level less the substrate's valence edge.", "work_of_separation_J_per_m2": "The energy to part the interface into two relaxed slabs, with the film still strained.", "shortest_distance_across_A": "The shortest distance between an atom of the substrate and one of the film.", "interface_dipole_eV": "How far joining raises the film's levels against the substrate's, from where a common vacuum level puts them."}, "search": ["the learned potential PET-MAD, with D3's dispersion, relaxed 32 placings, and has a work of separation of 0.76 J/m² for this one", "BaH₂ ends, before relaxing and in one cell of its face, in H, H at 0.8 Å, Ba₂ at 1.5 Å, H at 2.2 Å", "HoS ends, before relaxing and in one cell of its face, in HoS, HoS at 2.7 Å", "the potential has no spin, and was given Y in place of Ho"], "other_endings": [], "bonding": "shortest distance across 2.09 Å (Ho–H, the film's atom first); contacts within 1.17 times their covalent radii and 0.7 Å of both atoms' shortest: Ho–H 5.4 per nm² at 2.09–2.28 Å, S–Ba 4.6 per nm² at 3.22–3.48 Å, Ho–Ba 0.8 per nm² at 3.64 Å", "structure": {"cell_A": [[8.255, 7.827, 0.0], [-8.255, 7.827, 0.0], [0.0, 0.0, 46.08]], "symbols": "H H Ba Ba H H H H Ba Ba H H H H Ba Ba H H H H Ba Ba H H H H Ba Ba H H H H Ba Ba H H H H Ba Ba H H H H Ba Ba H H H H Ba Ba H H H H Ba Ba H H H H Ba Ba H H H H Ba Ba H H H H Ba Ba H H H H Ba Ba H H H H Ba Ba H H H H Ba Ba H H H H Ba Ba H H H H Ba Ba H H H H Ba Ba H H H H Ba Ba H H H H Ba Ba H H H H Ba Ba H H H H Ba Ba H H H H Ba Ba H H Ho S Ho S Ho S Ho S Ho S Ho S Ho S Ho S Ho S Ho S Ho S Ho S Ho S Ho S Ho S Ho S Ho S Ho S Ho S Ho S Ho S Ho S Ho S Ho S Ho S Ho S Ho S Ho S Ho S Ho S Ho S Ho S Ho S Ho S Ho S Ho S Ho S Ho S Ho S Ho S Ho S Ho S Ho S Ho S Ho S", "substrate_atoms": 144, "positions_from_the_learned_potential_A": [[-1.03, 13.16, 6.74], [-1.03, 8.44, 7.08], [5.17, 6.83, 7.67], [-1.03, 10.86, 8.01], [-3.09, 12.21, 8.66], [-3.09, 9.24, 9.31], [-1.03, 14.21, 9.79], [-1.03, 11.19, 10.59], [-3.09, 12.65, 11.23], [-1.03, 8.7, 11.31], [5.16, 7.28, 11.99], [-3.1, 10.31, 12.77], [-1.03, 13.17, 13.17], [-1.03, 8.38, 13.95], [5.16, 6.93, 14.59], [-1.03, 10.85, 14.72], [-3.1, 12.29, 15.36], [-3.1, 9.25, 16.14], [-1.03, 14.23, 16.54], [-1.03, 11.19, 17.33], [-3.1, 12.63, 17.96], [-1.03, 8.72, 18.1], [5.16, 7.28, 18.73], [-3.1, 10.31, 19.52], [-1.03, 13.17, 19.92], [-1.03, 8.38, 20.7], [5.16, 6.95, 21.3], [-1.04, 10.76, 21.47], [-3.06, 12.27, 22.07], [-2.97, 8.92, 23.02], [-1.21, 14.33, 23.18], [-1.04, 10.96, 24.14], [-2.9, 12.75, 24.62], [-1.07, 8.3, 24.89], [-1.11, 14.32, 25.95], [3.73, 4.11, 26.2], [3.1, 5.33, 6.74], [-5.15, 8.44, 7.08], [1.04, 6.83, 7.67], [3.1, 3.04, 8.01], [1.03, 4.38, 8.66], [1.03, 1.41, 9.31], [3.1, 6.38, 9.79], [3.1, 3.36, 10.59], [1.03, 4.82, 11.23], [-5.16, 8.7, 11.31], [1.03, 7.28, 11.99], [1.03, 2.49, 12.77], [3.1, 5.34, 13.17], [-5.16, 8.38, 13.95], [1.03, 6.93, 14.59], [3.1, 3.02, 14.72], [1.03, 4.46, 15.36], [1.03, 1.43, 16.14], [3.1, 6.4, 16.54], [3.1, 3.36, 17.33], [1.03, 4.81, 17.96], [-5.16, 8.72, 18.1], [1.03, 7.28, 18.73], [1.03, 2.49, 19.52], [3.1, 5.34, 19.92], [-5.16, 8.38, 20.7], [1.02, 6.88, 21.33], [3.11, 3.04, 21.37], [1.1, 4.48, 22.19], [1.06, 1.76, 22.87], [3.23, 6.46, 23.46], [3.38, 3.25, 23.87], [1.38, 4.46, 24.86], [-5.09, 8.59, 24.67], [1.3, 6.95, 25.89], [1.33, 1.94, 25.98], [-5.15, 5.33, 6.74], [3.1, 8.44, 7.08], [1.04, 14.66, 7.67], [3.1, 10.86, 8.01], [1.03, 12.21, 8.66], [1.03, 9.24, 9.31], [-5.16, 6.38, 9.79], [3.1, 11.19, 10.59], [1.03, 12.65, 11.23], [3.1, 8.7, 11.31], [-7.22, 7.28, 11.99], [1.03, 10.31, 12.77], [-5.16, 5.34, 13.17], [3.1, 8.38, 13.95], [-7.22, 6.93, 14.59], [3.1, 10.85, 14.72], [1.03, 12.29, 15.36], [1.03, 9.25, 16.14], [-5.16, 6.4, 16.54], [3.1, 11.19, 17.33], [1.03, 12.63, 17.96], [3.1, 8.72, 18.1], [-7.22, 7.28, 18.73], [1.03, 10.31, 19.52], [-5.16, 5.34, 19.92], [3.1, 8.38, 20.7], [-7.24, 6.98, 21.41], [3.08, 10.87, 21.35], [0.97, 12.27, 22.03], [0.85, 8.93, 23.06], [-5.06, 6.22, 23.3], [2.82, 11.12, 23.82], [0.89, 12.82, 24.58], [2.88, 8.79, 24.83], [-7.19, 7.41, 24.18], [2.4, 11.67, 26.15], [-1.03, 5.33, 6.74], [7.23, 8.44, 7.08], [-3.09, 6.83, 7.67], [-1.03, 3.04, 8.01], [-3.09, 4.38, 8.66], [5.16, 9.24, 9.31], [-1.03, 6.38, 9.79], [-1.03, 3.36, 10.59], [-3.09, 4.82, 11.23], [7.22, 8.7, 11.31], [-3.1, 7.28, 11.99], [5.16, 10.31, 12.77], [-1.03, 5.34, 13.17], [7.22, 8.38, 13.95], [-3.1, 6.93, 14.59], [-1.03, 3.02, 14.72], [-3.1, 4.46, 15.36], [5.16, 9.25, 16.14], [-1.03, 6.4, 16.54], [-1.03, 3.36, 17.33], [-3.1, 4.81, 17.96], [7.22, 8.72, 18.1], [-3.1, 7.28, 18.73], [5.16, 10.31, 19.52], [-1.03, 5.34, 19.92], [7.22, 8.38, 20.7], [-3.09, 6.83, 21.32], [-1.0, 3.07, 21.53], [-3.12, 4.39, 22.17], [5.1, 9.26, 23.03], [-1.04, 6.36, 23.27], [-1.03, 3.49, 24.3], [-3.41, 4.45, 24.85], [-0.95, 0.96, 24.8], [-3.41, 6.92, 25.88], [4.89, 9.72, 26.0], [1.71, 12.03, 38.98], [-3.8, 4.21, 39.34], [-3.8, 4.2, 36.43], [1.71, 12.03, 36.34], [1.71, 12.03, 33.62], [-3.8, 4.21, 33.62], [-3.79, 4.21, 30.84], [1.71, 12.04, 30.89], [1.78, 12.01, 28.16], [-3.73, 4.23, 28.07], [-3.8, 6.81, 38.98], [-1.05, 6.81, 39.34], [-1.05, 6.81, 36.43], [-3.8, 6.81, 36.34], [-3.8, 6.81, 33.62], [-1.04, 6.81, 33.62], [-1.05, 6.82, 30.8], [-3.81, 6.82, 30.87], [-3.76, 6.84, 28.12], [-1.05, 6.83, 27.93], [-1.05, 9.42, 38.98], [1.7, 9.42, 39.34], [1.71, 9.42, 36.43], [-1.05, 9.42, 36.34], [-1.04, 9.42, 33.62], [1.71, 9.42, 33.62], [1.7, 9.43, 30.8], [-1.04, 9.42, 30.97], [-1.05, 9.42, 28.38], [1.7, 9.42, 27.95], [4.46, 9.42, 38.98], [-1.05, 1.6, 39.34], [-1.05, 1.6, 36.43], [4.46, 9.42, 36.34], [4.46, 9.42, 33.62], [-1.04, 1.6, 33.62], [-1.04, 1.59, 30.82], [4.46, 9.42, 30.89], [4.51, 9.44, 28.16], [-1.04, 1.59, 28.0], [-1.05, 4.21, 38.98], [1.7, 4.21, 39.34], [1.71, 4.2, 36.43], [-1.05, 4.21, 36.34], [-1.04, 4.21, 33.62], [1.71, 4.21, 33.62], [1.7, 4.2, 30.85], [-1.04, 4.21, 30.95], [-1.05, 4.21, 28.34], [1.63, 4.22, 28.09], [1.71, 6.81, 38.98], [4.46, 6.81, 39.34], [4.46, 6.81, 36.43], [1.71, 6.81, 36.34], [1.71, 6.81, 33.62], [4.46, 6.81, 33.62], [4.46, 6.81, 30.75], [1.71, 6.82, 30.88], [1.65, 6.83, 28.14], [4.42, 6.82, 27.83], [-1.05, 14.64, 38.98], [-6.55, 6.81, 39.34], [-6.55, 6.81, 36.43], [-1.05, 14.64, 36.34], [-1.04, 14.64, 33.62], [-6.55, 6.81, 33.62], [-6.55, 6.81, 30.76], [-1.04, 14.63, 30.86], [-1.06, 14.59, 28.11], [-6.53, 6.8, 27.84], [-6.55, 9.42, 38.98], [-3.8, 9.42, 39.34], [-3.8, 9.42, 36.43], [-6.55, 9.42, 36.34], [-6.55, 9.42, 33.62], [-3.8, 9.42, 33.62], [-3.79, 9.43, 30.78], [-6.54, 9.42, 30.88], [1.68, 1.61, 28.14], [-3.79, 9.44, 27.89], [-3.8, 12.03, 38.98], [-1.05, 12.03, 39.34], [-1.05, 12.03, 36.43], [-3.8, 12.03, 36.34], [-3.8, 12.03, 33.62], [-1.04, 12.03, 33.62], [-1.05, 12.02, 30.77], [-3.8, 12.04, 30.91], [4.37, 4.2, 28.19], [-1.05, 11.97, 27.85]], "relaxed_positions_A": [[-1.03, 13.16, 6.74], [-1.03, 8.44, 7.08], [5.17, 6.83, 7.67], [-1.03, 10.86, 8.01], [-3.09, 12.21, 8.66], [-3.09, 9.24, 9.31], [-1.03, 14.21, 9.79], [-1.03, 11.19, 10.59], [-3.09, 12.65, 11.23], [-1.03, 8.7, 11.31], [5.16, 7.28, 11.99], [-3.1, 10.31, 12.77], [-1.03, 13.17, 13.17], [-1.03, 8.38, 13.95], [5.16, 6.93, 14.59], [-1.03, 10.85, 14.72], [-3.1, 12.29, 15.36], [-3.1, 9.25, 16.14], [-1.03, 14.23, 16.54], [-1.03, 11.19, 17.33], [-3.1, 12.63, 17.96], [-1.03, 8.72, 18.1], [5.16, 7.28, 18.73], [-3.1, 10.31, 19.52], [-1.03, 13.17, 19.92], [-1.03, 8.38, 20.7], [5.16, 6.96, 21.3], [-1.04, 10.76, 21.52], [-3.04, 12.3, 22.08], [-2.94, 8.94, 23.0], [-1.2, 14.36, 23.18], [-1.05, 10.92, 24.24], [-2.89, 12.77, 24.65], [-1.11, 8.22, 24.91], [-1.1, 14.36, 25.97], [3.74, 4.11, 26.17], [3.1, 5.33, 6.74], [-5.15, 8.44, 7.08], [1.04, 6.83, 7.67], [3.1, 3.04, 8.01], [1.03, 4.38, 8.66], [1.03, 1.41, 9.31], [3.1, 6.38, 9.79], [3.1, 3.36, 10.59], [1.03, 4.82, 11.23], [-5.16, 8.7, 11.31], [1.03, 7.28, 11.99], [1.03, 2.49, 12.77], [3.1, 5.34, 13.17], [-5.16, 8.38, 13.95], [1.03, 6.93, 14.59], [3.1, 3.02, 14.72], [1.03, 4.46, 15.36], [1.03, 1.43, 16.14], [3.1, 6.4, 16.54], [3.1, 3.36, 17.33], [1.03, 4.81, 17.96], [-5.16, 8.72, 18.1], [1.03, 7.28, 18.73], [1.03, 2.49, 19.52], [3.1, 5.34, 19.92], [-5.16, 8.38, 20.7], [1.03, 6.89, 21.33], [3.13, 3.04, 21.39], [1.12, 4.48, 22.13], [1.08, 1.82, 22.92], [3.24, 6.43, 23.47], [3.46, 3.24, 23.88], [1.39, 4.43, 24.82], [-5.07, 8.6, 24.71], [1.31, 6.91, 25.91], [1.34, 1.92, 26.01], [-5.15, 5.33, 6.74], [3.1, 8.44, 7.08], [1.04, 14.66, 7.67], [3.1, 10.86, 8.01], [1.03, 12.21, 8.66], [1.03, 9.24, 9.31], [-5.16, 6.38, 9.79], [3.1, 11.19, 10.59], [1.03, 12.65, 11.23], [3.1, 8.7, 11.31], [-7.22, 7.28, 11.99], [1.03, 10.31, 12.77], [-5.16, 5.34, 13.17], [3.1, 8.38, 13.95], [-7.22, 6.93, 14.59], [3.1, 10.85, 14.72], [1.03, 12.29, 15.36], [1.03, 9.25, 16.14], [-5.16, 6.4, 16.54], [3.1, 11.19, 17.33], [1.03, 12.63, 17.96], [3.1, 8.72, 18.1], [-7.22, 7.28, 18.73], [1.03, 10.31, 19.52], [-5.16, 5.34, 19.92], [3.1, 8.38, 20.7], [-7.24, 6.99, 21.42], [3.06, 10.88, 21.38], [0.95, 12.29, 22.05], [0.82, 8.96, 23.05], [-5.02, 6.22, 23.3], [2.75, 11.11, 23.84], [0.84, 12.84, 24.61], [2.84, 8.78, 24.86], [-7.17, 7.42, 24.14], [2.38, 11.78, 26.14], [-1.03, 5.33, 6.74], [7.23, 8.44, 7.08], [-3.09, 6.83, 7.67], [-1.03, 3.04, 8.01], [-3.09, 4.38, 8.66], [5.16, 9.24, 9.31], [-1.03, 6.38, 9.79], [-1.03, 3.36, 10.59], [-3.09, 4.82, 11.23], [7.22, 8.7, 11.31], [-3.1, 7.28, 11.99], [5.16, 10.31, 12.77], [-1.03, 5.34, 13.17], [7.22, 8.38, 13.95], [-3.1, 6.93, 14.59], [-1.03, 3.02, 14.72], [-3.1, 4.46, 15.36], [5.16, 9.25, 16.14], [-1.03, 6.4, 16.54], [-1.03, 3.36, 17.33], [-3.1, 4.81, 17.96], [7.22, 8.72, 18.1], [-3.1, 7.28, 18.73], [5.16, 10.31, 19.52], [-1.03, 5.34, 19.92], [7.22, 8.38, 20.7], [-3.09, 6.83, 21.32], [-1.0, 3.09, 21.54], [-3.13, 4.38, 22.13], [5.08, 9.3, 23.03], [-1.03, 6.26, 23.27], [-1.03, 3.49, 24.29], [-3.42, 4.41, 24.82], [-0.93, 0.99, 24.82], [-3.43, 6.88, 25.9], [4.87, 9.69, 26.02], [1.7, 12.03, 38.89], [-3.8, 4.21, 39.26], [-3.8, 4.21, 36.35], [1.71, 12.03, 36.25], [1.71, 12.03, 33.54], [-3.8, 4.21, 33.54], [-3.81, 4.2, 30.77], [1.7, 12.04, 30.86], [1.82, 12.01, 28.16], [-3.72, 4.23, 28.03], [-3.8, 6.82, 38.89], [-1.05, 6.82, 39.26], [-1.05, 6.81, 36.35], [-3.8, 6.82, 36.25], [-3.8, 6.82, 33.54], [-1.04, 6.82, 33.54], [-1.05, 6.83, 30.75], [-3.8, 6.82, 30.85], [-3.76, 6.83, 28.14], [-1.05, 6.84, 27.93], [-1.05, 9.42, 38.89], [1.7, 9.42, 39.26], [1.71, 9.42, 36.35], [-1.05, 9.42, 36.25], [-1.04, 9.42, 33.54], [1.71, 9.42, 33.54], [1.72, 9.43, 30.72], [-1.04, 9.43, 30.9], [-1.03, 9.45, 28.34], [1.72, 9.42, 27.91], [4.46, 9.42, 38.89], [-1.05, 1.6, 39.26], [-1.05, 1.6, 36.35], [4.46, 9.42, 36.25], [4.46, 9.42, 33.54], [-1.04, 1.6, 33.54], [-1.04, 1.58, 30.76], [4.47, 9.42, 30.86], [4.51, 9.45, 28.17], [-1.03, 1.6, 27.98], [-1.05, 4.21, 38.89], [1.7, 4.21, 39.26], [1.71, 4.21, 36.35], [-1.05, 4.21, 36.25], [-1.04, 4.21, 33.54], [1.71, 4.21, 33.54], [1.73, 4.2, 30.77], [-1.04, 4.21, 30.89], [-1.05, 4.22, 28.31], [1.63, 4.23, 28.04], [1.7, 6.82, 38.89], [4.46, 6.82, 39.26], [4.46, 6.81, 36.35], [1.71, 6.82, 36.25], [1.71, 6.82, 33.54], [4.46, 6.82, 33.54], [4.47, 6.81, 30.69], [1.71, 6.82, 30.85], [1.66, 6.83, 28.15], [4.43, 6.82, 27.81], [-1.05, 14.64, 38.89], [-6.55, 6.82, 39.26], [-6.55, 6.81, 36.35], [-1.05, 14.64, 36.25], [-1.04, 14.64, 33.54], [-6.55, 6.82, 33.54], [-6.55, 6.81, 30.68], [-1.04, 14.64, 30.83], [-1.05, 14.6, 28.12], [-6.53, 6.81, 27.8], [-6.55, 9.42, 38.89], [-3.8, 9.42, 39.26], [-3.8, 9.42, 36.35], [-6.55, 9.42, 36.25], [-6.55, 9.42, 33.54], [-3.8, 9.42, 33.54], [-3.81, 9.43, 30.7], [-6.55, 9.41, 30.85], [1.68, 1.63, 28.16], [-3.78, 9.43, 27.84], [-3.8, 12.03, 38.89], [-1.05, 12.03, 39.26], [-1.05, 12.03, 36.35], [-3.8, 12.03, 36.25], [-3.8, 12.03, 33.54], [-1.04, 12.03, 33.54], [-1.05, 12.04, 30.69], [-3.78, 12.04, 30.87], [4.34, 4.19, 28.18], [-1.05, 12.0, 27.81]], "largest_force_eV_per_A": 0.045}, "notes_on_the_results": {"warnings": ["The joined cell has rearranged, moving an atom of H in BaH₂ by 2.2 Å, and another search could end elsewhere.", "The comparison with measurements had no search of the whole zone, and took every spin–orbit shift from r²SCAN, so it doesn't test how the edges of BaH₂ are found here."]}, "run_times": ["structure search with the learned potential PET-MAD and D3 (234 atoms): 399 s on 16 vCPUs (AMD EPYC).", "r²SCAN+rVV10 potentials and edges of a bulk crystal in our DFT code (12 atoms): 6 s on 16 vCPUs (AMD EPYC).", "HSE06 band edges of a bulk crystal in our DFT code (12 atoms): 14 s on 16 vCPUs (Intel Xeon).", "r²SCAN+rVV10 relaxation of a slab in our DFT code, 3 runs (90 to 234 atoms): 39 to 399 s each on 16 vCPUs (AMD EPYC).", "r²SCAN+rVV10 single point of a slab in our DFT code (234 atoms): 361 s on 60 vCPUs (AMD EPYC).", "r²SCAN+rVV10 single point of a slab in our DFT code, 2 runs (90 to 144 atoms): 79 to 186 s each on 16 vCPUs (Intel Xeon).", "HSE06 band edges of BaH₂, at listed points and over the zone, in our DFT code (12 atoms): 13 s on 16 vCPUs (Intel Xeon)."]}